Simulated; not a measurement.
{"material": "Imm2 Cu₂GeTe₃(010) on Fm-3m GeTe(110)", "family": "metals on semiconductors and insulators", "design": {"substrate": "GeTe Fm-3m", "film": "Cu2GeTe3", "fit": 1}, "method": "One abrupt interface between two stoichiometric slabs in vacuum, at 0 K, with the film strained to the substrate. Indices are on the axes of each space group's standard setting. Each crystal was relaxed beforehand in r²SCAN+rVV10 in VASP. The learned potential PET-MAD ranked its faces and endings, and with D3 chose the arrangement, and but for magnetic metals and some other magnets set the film's thinning and inner displacements and each slab's far face, which DFT holds as they are. r²SCAN+rVV10 in our DFT code (PAW, 480 eV, dipole correction) relaxed up to 6 Å on each side of the interface, and the same atoms of each slab alone, for up to three pairs of endings. The values are those of the pair with the highest work of separation less the cost of its two cuts, which is the potential's less what the bare slabs gain in DFT. Band edges are those of the unstrained bulk crystals in HSE06, plus any spin–orbit shift from r²SCAN in VASP, lined up by the atoms' potentials in each slab's middle, and followed to the interface along any field there.", "check_against_measurements": {"summary": "The barriers were compared with published measurements on 249 pairs, whatever face was measured and with a pair's two barriers related by its measured gap, and were 0.45 eV off for electrons and 0.53 for holes (root mean square), with the largest misses on wide gaps. Their differences between two substrates under one metal beat predicting none, though for electrons only narrowly without the gaps of over 5 eV, but those between two metals on one substrate didn't: they were 0.44 eV off against 0.38, though 70% of those measured at 0.2 eV or more had the right sign. The works were compared with those of 62 pairs, mostly from liquid drops on ceramics or glass and then raised by 28% (the median by which the solid metals' calculated surface energies exceed their liquids' measured surface tensions), and were 0.76 J/m² too high on average, most of all on nitrides, SiC and diamond, and their differences were worse than predicting none (1.04 against 0.54 J/m²). The dipole is unchecked. Where two metals' barriers were calculated to differ by 0.65 eV or more, the measured difference was typically a third of that, so a ranking of metals is the calculation's, and may not hold in real contacts. The 25 electron barriers that were calculated at 0.6 eV or less, with 1.5 eV or more for holes, were 0.5 eV too low on average. About a fifth of the library was added after this comparison: most of its magnets, ordered alloys and semimetals, every crystal of over 24 atoms, and those with Pr, Nd or a noble gas. Eleven electron barriers with those metals, seven of them Cr's, were then 0.77 eV off, or 0.43 without Cr on BN, which was 2.2 eV too low. Three more were stopped unfinished.", "properties": {"electron barrier": {"bar": "missed, with an error in a change of substrate of 0.63 eV, against a bar of 0.40 and 1.31 for predicting no change", "least_change_taken_as_resolved": "0.65 eV"}, "hole barrier": {"bar": "missed, with an error in a change of substrate of 0.80 eV, against a bar of 0.40 and 1.71 for predicting no change", "least_change_taken_as_resolved": "0.8 eV"}}, "failed": {"a barrier's change between two metals on one substrate": "an error of 0.44 eV, against a bar of 0.40 and 0.38 for predicting no change", "work of separation": "an error in a change of 1.04 J/m², against a bar of 0.45 and 0.54 for predicting no change"}}, "known_limit": "Against measurements of liquid metals on crystals with a gap, this method's works of separation did worse than predicting no change. They are those of ideal, clean faces, and can be many times the measured ones, above all on diamond, SiC and nitrides. Our DFT code often warns that a k-mesh, which is shifted off Γ, lacks the crystal's symmetry. For 107 bulk crystals with that warning, the HSE06 gaps were within 0.1 eV of VASP's. Its effect on the slabs is untested.", "warnings": ["Spin–orbit coupling may close or invert GeTe's gap, which these edges don't allow for, so they may be out by a few tenths of an eV.", "Nothing tests how far the two crystals would react in time, or whether this interface could be grown. Other faces, endings or oxygen contents can give very different values."], "caution": "Some of these results are doubtful; see the notes after them.", "substrate": {"formula": "GeTe", "space_group": "Fm-3m", "lattice_lengths_A": [5.945, 5.945, 5.945], "face": "(110)", "cells_in_the_ending": 1, "outer_planes_before_relaxing": "GeTe, GeTe at 2.1 Å", "on_the_relaxed_bare_face": "each element's outermost atom lies at a depth of 0.0 Å for Te and 0.3 Å for Ge", "hse06_gap_eV": 0.28, "r2scan_rvv10_gap_without_spin_orbit_coupling_eV": 0.12, "spin_orbit_coupling_included": true, "bare_ionisation_energy_eV": 4.57, "bare_electron_affinity_eV": 4.29}, "film": {"formula": "Cu2GeTe3", "space_group": "Imm2", "lattice_lengths_A": [4.28, 12.592, 5.886], "face": "(010)", "cells_in_the_ending": 1, "outer_planes_before_relaxing": "CuTe, GeTe at 2.2 Å", "on_the_relaxed_bare_face": "each element's outermost atom lies at a depth of 0.0 Å for Te, 0.7 Å for Cu and 2.3 Å for Ge", "note": "The lattice lengths are the unstrained crystal's, and the bare levels the strained film's.", "bare_work_function_eV": 4.56}, "fit": "1 cell of Cu₂GeTe₃(010) on 1 of GeTe(110), with [100] along [1-10], in 25.0 Å² and 34 atoms; the film is strained by +1.0% and −1.8% in the plane and +0.2% along its normal", "values": {"electron_barrier_eV": 0.43, "hole_barrier_eV": -0.15, "work_of_separation_J_per_m2": 0.68, "shortest_distance_across_A": 2.6, "interface_dipole_eV": -0.16}, "standard_errors": {"electron_barrier_eV": 0.2, "hole_barrier_eV": 0.2, "interface_dipole_eV": 0.2}, "definitions": {"electron_barrier_eV": "The substrate's conduction edge less the Fermi level.", "hole_barrier_eV": "The Fermi level less the substrate's valence edge.", "work_of_separation_J_per_m2": "The energy to part the interface into two relaxed slabs, with the film still strained.", "shortest_distance_across_A": "The shortest distance between an atom of the substrate and one of the film.", "interface_dipole_eV": "How far joining raises the film's levels against the substrate's, from where a common vacuum level puts them.", "standard_errors": "Rough allowances for tied endings, a field in a slab, charge in r²SCAN's bands or a semimetal's gap on the k-mesh. They aren't statistical, and leave out the method's own error."}, "search": ["the learned potential PET-MAD, with D3's dispersion, relaxed 32 placings, and has a work of separation of 0.70 J/m² for this one", "GeTe ends, before relaxing and in one cell of its face, in GeTe, GeTe at 2.1 Å", "Cu₂GeTe₃ ends, before relaxing and in one cell of its face, in CuTe, GeTe at 2.2 Å"], "other_endings": [], "bonding": "shortest distance across 2.60 Å (Cu–Te, the film's atom first); contacts within 1.17 times their covalent radii and 0.7 Å of both atoms' shortest: Cu–Te 4.0 per nm² at 2.60 Å", "structure": {"cell_A": [[4.204, 0.0, 0.0], [0.0, 5.945, 0.0], [0.0, 0.0, 48.0]], "symbols": "Ge Te Ge Te Ge Te Ge Te Ge Te Ge Te Ge Te Ge Te Ge Te Ge Te Ge Te Te Cu Ge Te Cu Te Te Cu Ge Te Cu Te", "substrate_atoms": 22, "positions_from_the_learned_potential_A": [[0.0, 0.17, 7.28], [0.0, 2.89, 6.99], [2.11, 3.04, 8.88], [2.1, 5.88, 9.12], [0.0, 0.19, 11.4], [4.2, 2.92, 11.32], [2.1, 2.97, 13.35], [2.1, 0.0, 13.35], [0.0, 0.0, 15.46], [0.0, 2.97, 15.46], [2.1, 2.97, 17.56], [2.1, 0.0, 17.56], [0.0, 0.0, 19.66], [0.0, 2.97, 19.66], [2.1, 2.97, 21.76], [2.1, 0.0, 21.76], [4.2, 0.16, 23.82], [4.2, 2.93, 23.81], [2.1, 3.1, 26.11], [2.1, 5.9, 25.96], [4.2, 0.2, 27.96], [4.2, 2.92, 28.04], [4.19, 2.86, 41.01], [2.09, 1.7, 40.31], [4.19, 4.08, 38.75], [2.09, 5.75, 38.69], [2.09, 1.29, 36.62], [4.19, 2.69, 36.54], [2.09, 5.68, 34.59], [4.19, 4.27, 34.54], [2.09, 1.18, 32.43], [4.19, 2.85, 32.42], [4.2, 4.23, 30.29], [2.1, 5.74, 30.21]], "relaxed_positions_A": [[0.0, 0.17, 7.28], [0.0, 2.89, 6.99], [2.11, 3.04, 8.88], [2.1, 5.88, 9.12], [0.0, 0.19, 11.4], [4.2, 2.92, 11.32], [2.1, 2.97, 13.35], [2.1, 0.0, 13.35], [0.0, 0.0, 15.46], [0.0, 2.97, 15.46], [2.1, 2.97, 17.56], [2.1, 0.0, 17.56], [0.0, 0.0, 19.66], [0.0, 2.97, 19.66], [2.1, 2.97, 21.76], [2.1, 0.0, 21.76], [4.2, 0.21, 23.76], [4.2, 2.96, 23.83], [2.1, 3.15, 26.1], [2.1, 5.97, 25.96], [4.2, 0.23, 27.9], [4.2, 2.96, 28.06], [4.19, 2.8, 41.05], [2.09, 1.64, 40.35], [4.2, 4.02, 38.79], [2.1, 5.69, 38.73], [2.1, 1.23, 36.66], [4.2, 2.63, 36.58], [2.1, 5.61, 34.65], [4.2, 4.21, 34.57], [2.1, 1.08, 32.47], [4.2, 2.78, 32.46], [4.2, 4.18, 30.36], [2.1, 5.66, 30.26]], "largest_force_eV_per_A": 0.044}, "notes_on_the_results": {"warnings": ["The Fermi level has reached r²SCAN's own valence band, whose carriers hold it back, so the barriers are less sure. The edges are read just behind the relaxed atoms.", "A negative barrier's size isn't reliable, since the edges were corrected after the charge had settled, and the k-mesh misses the band's extremum. It means that there is little or no barrier, and that the other is about the gap."]}, "run_times": ["structure search with the learned potential PET-MAD and D3 (34 atoms): 121 s on 16 vCPUs (AMD EPYC).", "r²SCAN+rVV10 potentials and edges of a bulk crystal in our DFT code (2 atoms): 3 s on 16 vCPUs (AMD EPYC).", "HSE06 band edges of a bulk crystal in our DFT code (2 atoms): 5 s on 16 vCPUs (AMD EPYC).", "r²SCAN+rVV10 relaxation of a slab in our DFT code, 3 runs (12 to 34 atoms): 22 to 189 s each on 16 vCPUs (Intel Xeon).", "r²SCAN+rVV10 single point of a slab in our DFT code, 3 runs (12 to 34 atoms): 22 to 148 s each on 16 vCPUs (Intel Xeon)."]}